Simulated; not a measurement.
{"formula": "Fr2TeSe8", "space_group": "P-1", "property": "Bader charges", "method": {"name": "r²SCAN+rVV10, with Bader's analysis of the density", "program": "our DFT code", "known_error": "In our tests on over 100 crystals, our DFT code's and VASP's mean charges of an element differed by 0.01 e in the median, and by about 0.3 e at most, in perchlorates, where our DFT code's match a calculation with all the electrons."}, "notes": ["Sites are numbered by element in the order of the structure's list, and are given only where an element's atoms differ by 0.05 e or more.", "A Bader charge is not an oxidation state: in a salt it's usually smaller, and in an alloy it also counts how the atoms share the space.", "Our own script averages the atoms' charges, and gives any maximum of the density on a bond between two like atoms of a non-metal or metalloid to those atoms.", "The values leave out spin–orbit coupling.", "The remaining notes are on the crystal's structure and ground state.", "Nearly all the compounds of Fr from which the hull is built are copies of like elements' compounds, so a missing competing phase is likelier than usual."], "caution": "The crystal's structure or ground state is in some doubt; see the notes after the results.", "values": {"mean_charges_e": {"Fr": 0.81, "Te": 0.35, "Se": -0.25}, "charges_of_unlike_sites_e": {"Se1": -0.1, "Se2": -0.13, "Se3": -0.44, "Se4": -0.32}, "mean_basin_volumes_Å3": {"Fr": 42.0, "Te": 33.9, "Se": 33.3}}, "structure": {"cell": {"a": 5.487, "b": 6.821, "c": 10.585, "alpha": 78.24, "beta": 86.41, "gamma": 82.25}, "sites": [["Fr", "2i", 0.3668, 0.7088, 0.7394], ["Te", "1a", 0, 0, 0], ["Se", "2i", 0.1518, 0.8763, 0.3811], ["Se", "2i", 0.1329, 0.353, 0.5543], ["Se", "2i", 0.1602, 0.3691, 0.0304], ["Se", "2i", 0.3509, 0.8259, 0.186]], "relaxed_in": "r²SCAN+rVV10", "starting_structure": "a guess, made by putting other elements into another crystal's structure, with its cell estimated from like compounds, by learned potentials and a fit to DFT's volumes"}, "ground_state": {"method": "r²SCAN+rVV10", "program": "our DFT code", "energy_above_hull_meV_per_atom": 47, "magnetic_order": "none"}, "notes_on_the_results": {"notes": ["The remaining notes are on the crystal's structure and ground state.", "The crystal's relaxation moved far from the starting structure.", "In r²SCAN+rVV10, a gap as narrow as this crystal's is often half the real one, or less."]}, "run_times": {"this_property": ["Our DFT code, r²SCAN+rVV10 single point with Bader charges (11 atoms, 108 k-points): 41 s on 16 vCPUs (Intel Xeon)."]}}